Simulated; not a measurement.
{"property": "local vibrational modes of a defect", "host": "silicon", "formula": "Si", "defect": "C on a site of Si paired with N on a site of Si", "symbol": "C_Si–N_Si", "charge": "0", "space_group_of_the_host": "Fd-3m", "series": ["Local modes of C on a site of Si paired with another defect, in silicon", "Local modes of C_Si–N_Si in silicon, by charge", "Local modes of C_Si–N_Si(0) across hosts"], "method": "Every value is calculated by DFT, and not measured, in the plane-wave PAW program VASP 6.6.1, and is in the meta-GGA r²SCAN unless it's under another method's name. The cell has 216 sites, on the lattice of r²SCAN in our DFT code, with one mean-value k-point, a cutoff of 500 eV and the PAW files C_GW_new, N_GW_new and Si. Each run began with a rough one in PBEsol. The form and spin that it starts from were the lowest at this charge in HSE06, in a search of many sites, shapes and spins in our DFT code, on an earlier build, in which this charge is stable for some Fermi levels. That leaves out states whose carrier spreads into the host's bands. Such a search misses a lower form in about 4% of cases. r²SCAN relaxed that start, and moved each light atom (N#2 and C#1) by ±0.02 Å along three axes. The other force constants began as the perfect supercell's in r²SCAN, with guessed springs for new bonds. Those that a local mode needs were then calculated, by further moves along it, until at least 95% of it lay along calculated moves. That analysis is by our own code. To compare methods, r²SCAN, the screened hybrid HSE06 and the GGAs PBEsol and RPBE were each set to relax the defect in a cell of 64 sites with one k-point, and to move it there along the highest of those modes, up to three (only the highest of a degenerate set), allowing for a small change in their shape. All keep that one lattice. Each method's own would change its values. There is no dispersion term, spin–orbit coupling, temperature or zero-point expansion of the lattice.", "lab_check": "For modes of heavier atoms, r²SCAN passed a check against 45 measured lines in semiconductors, with none in an oxide. It found no mode for one. Its harmonic values of the rest were 2.0% off on average and 9% at worst, and its changes between defects in one host were 8% off, with the right sign in 269 of the 270 that were over 3%. HSE06 was about 2% off, and PBEsol and RPBE 3 to 4% too low. Over both H and heavier atoms, 45 isotope shifts were 4.6% off. Most of the measured lines were read in abstracts, reviews and tables, and no mode in a gap of the host's bands was among them.", "known_error": "In four defects in silicon, a 2×2×2 k-mesh changed the local modes in this cell by at most 1.3%. But it changed the two of H beside Pt by 6% and 25%, and H beside Ag didn't converge on it, so a defect with a deep level and a soft bond can be much further off. Harder PAW files at 950 eV changed 115 defects' modes by 0.5% on average and 7% at most. Moving every atom changed three defects' by at most 0.2%. A mode near a band's edge can count as local in one cell and not in another, and one can be missed if it's weakly localised, above all in a gap, or if it lies mostly on a displaced neighbour. Under 1,000 cm⁻¹ HSE06's values, which come from its forces, are now and then rough. ", "definitions": "A local mode here lies outside the perfect crystal's phonon bands (over 1% above their top, or in a gap and 2.5% clear of them), and has at least 30% of its kinetic energy on the light atoms and their neighbours. The defect's other atoms may have modes of their own, which are given apart, and only where they were calculated and lie over 2% above the bands. The point group is that of the atoms within about 3 Å of the defect, to 0.05 Å. Modes that it makes degenerate are given as one, at their mean, since the cell's shape and its k-points can split them, and can lower the point group too. Wavenumbers are harmonic unless they're called anharmonic, and are for each element's commonest isotope. Whether a mode shows in infrared absorption or Raman scattering isn't calculated. A light atom's force constants and own wavenumbers are with every other atom held, along its three principal axes, and aren't lines of a spectrum. Its quartiles are those of the wavenumbers among which its kinetic energy along that axis is shared once all atoms move. Inside the host's bands these are rough, since they rest mostly on the perfect crystal's force constants, and are no sharp lines. A small v is a vacancy.", "structure_in_r²SCAN": {"shape": "One C lies 0.60 Å from a 4-fold site of Si, with 3 Si at 1.90 Å. One N lies 0.59 Å from a 4-fold site of Si, with 3 Si at 1.83 to 1.84 Å. Those two atoms are 3.55 Å apart.", "point_group": "C3v", "atoms_Å": {"C#1": "0.000 0.000 0.000", "N#2": "2.046 -2.051 -2.048", "Si#3": "0.708 -2.938 -2.936", "Si#4": "2.935 -2.936 -0.708", "Si#5": "2.934 -0.708 -2.934", "Si#6": "-0.901 0.898 -1.412", "Si#7": "1.411 0.899 0.901", "Si#8": "-0.901 -1.413 0.900"}, "largest_force_left_eV/Å": 0.007}, "electrons_in_r²SCAN": {"net_spin_μB": 1, "moments_in_the_atoms'_spheres_μB": {"C#1": 0.31}, "least_gap_within_one_spin_at_the_k_point_eV": 0.53, "energies_of_other_net_spins_above_it_unrelaxed_with_64_sites_and_one_k_point_eV": {"3 μB": 1.26}}, "top_of_the_host's_phonon_bands_in_r²SCAN": "519 cm⁻¹, from the force constants of a perfect cell of 216 sites.", "local_modes": [{"r²SCAN_wavenumber_cm⁻¹": 733, "degeneracy": 2, "split_in_this_cell_into_cm⁻¹": [736, 731], "lies": "41% above the host's phonon bands", "shares_of_its_kinetic_energy": {"C#1": 0.8, "Si#6": 0.06, "Si#8": 0.06, "Si#7": 0.06}, "isotopes_in_r²SCAN": [{"change": "¹³C in place of ¹²C at C#1", "wavenumber_cm⁻¹": 710, "shift_cm⁻¹": -23.0}], "by_method_with_64_sites_and_one_k_point_cm⁻¹": {"r²SCAN": 731, "HSE06": 735, "PBEsol": 765, "RPBE": 741}, "methods'_range_as_%_of_their_mean": 4.5}, {"r²SCAN_wavenumber_cm⁻¹": 674, "degeneracy": 2, "split_in_this_cell_into_cm⁻¹": [677, 671], "lies": "30% above the host's phonon bands", "shares_of_its_kinetic_energy": {"N#2": 0.79, "Si#3": 0.07, "Si#4": 0.07, "Si#5": 0.07}, "isotopes_in_r²SCAN": [{"change": "¹⁵N in place of ¹⁴N at N#2", "wavenumber_cm⁻¹": 656, "shift_cm⁻¹": -17.8}], "by_method_with_64_sites_and_one_k_point_cm⁻¹": {"r²SCAN": 668, "HSE06": 684, "PBEsol": 674, "RPBE": 657}, "methods'_range_as_%_of_their_mean": 4.0}], "light_atoms_in_r²SCAN": [{"atom": "N#2", "neighbours_Å": {"Si#3": 1.835, "Si#4": 1.835, "Si#5": 1.838}, "principal_axes": [{"axis": "0.73 0.05 0.68", "force_constant_eV/Å²": 19.4, "own_wavenumber_cm⁻¹": 614, "quartiles_cm⁻¹": [680, 680, 680]}, {"axis": "-0.37 -0.82 0.45", "force_constant_eV/Å²": 19.1, "own_wavenumber_cm⁻¹": 608, "quartiles_cm⁻¹": [670, 670, 670]}, {"axis": "-0.58 0.58 0.58", "force_constant_eV/Å²": 5.89, "own_wavenumber_cm⁻¹": 338, "quartiles_cm⁻¹": [270, 330, 400]}]}, {"atom": "C#1", "neighbours_Å": {"Si#6": 1.901, "Si#7": 1.901, "Si#8": 1.902}, "principal_axes": [{"axis": "0.71 0.01 0.70", "force_constant_eV/Å²": 19.8, "own_wavenumber_cm⁻¹": 670, "quartiles_cm⁻¹": [740, 740, 740]}, {"axis": "-0.40 -0.82 0.41", "force_constant_eV/Å²": 19.6, "own_wavenumber_cm⁻¹": 666, "quartiles_cm⁻¹": [730, 730, 730]}, {"axis": "-0.58 0.58 0.58", "force_constant_eV/Å²": 5.76, "own_wavenumber_cm⁻¹": 361, "quartiles_cm⁻¹": [300, 360, 400]}]}], "bonds_by_method_with_64_sites_and_one_k_point_Å": {"mean from N#2 to Si#3, Si#4 and Si#5": {"r²SCAN": 1.845, "HSE06": 1.841, "PBEsol": 1.84, "RPBE": 1.853}, "mean from C#1 to Si#6, Si#7 and Si#8": {"r²SCAN": 1.908, "HSE06": 1.914, "PBEsol": 1.885, "RPBE": 1.9}}, "host_crystal": {"primitive_cell_Å": ["0.0000 2.7221 -2.7221", "-2.7221 -2.7221 0.0000", "0.0000 2.7221 2.7221"], "supercell_matrices": {"216 sites": [[-3, -6, -3], [-3, 0, 3], [-3, 0, -3]], "64 sites": [[-2, -4, -2], [-2, 0, 2], [-2, 0, -2]]}}, "run_times": ["r²SCAN relaxation, force constants and local modes, in VASP, in the main cell (216 atoms): 11,150 s on 32 vCPUs (AMD EPYC).", "r²SCAN relaxation and displacements, in VASP, in the small cell (64 atoms): 788 s on 16 vCPUs (AMD EPYC).", "HSE06 relaxation and displacements, in VASP, in the small cell (64 atoms): 1,027 s on 32 vCPUs (AMD EPYC).", "PBEsol relaxation and displacements, in VASP, in the small cell (64 atoms): 231 s on 16 vCPUs (AMD EPYC).", "RPBE relaxation and displacements, in VASP, in the small cell (64 atoms): 264 s on 16 vCPUs (AMD EPYC).", "r²SCAN single point at another spin, in VASP, in the small cell (64 atoms): 64 s on 16 vCPUs (AMD EPYC)."]}